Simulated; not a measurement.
{"series": "Adsorption of the radicals CH3, NH2, OH and F on Si(111), with one OH on each top Si atom", "what_changes": "the element", "about": "These values are gathered from the members' own records, and the series may have further members that aren't given here. A pair of members is compared in the methods that have both. The methods disagree on it if two put it in opposite orders, each by more than any stated margin, and it's otherwise too close to tell if one is within that margin. Signs are counted likewise. A percentage is null where the mean size is within the margin. Agreement between methods doesn't show that they're right.", "quantities": [{"quantity": "adsorption energy, in eV", "methods_and_checks": ["Plane-wave PAW DFT, with one adsorbate in a periodic slab's cell. A learned potential proposed the poses, r²SCAN+rVV10 relaxed the best, and the other functionals took its lowest structure, which they relaxed again on metals and left as it was elsewhere, so another form may be lower in them. Each value is for the lowest structure found in which the adsorbate stays whole, counted from the clean slab and the free adsorbate, and is negative for binding. A member that reacted in every start, or in effect in its lowest structure, is missing. Reactions weren't searched for and no barrier was calculated, so a member with no remark on a lower product may be only metastable too. Members can also differ in their cell, as each one's coverage shows, and unlike surfaces in their slab's thickness and in how fully they're ended."], "members": [{"member": "NH2", "note": "0.9 per nm²; N bonded to the surface's Si at 1.79 Å, reaching below the outermost atoms; its class is unchecked against measurements", "r²SCAN+rVV10": -1.9, "rev-vdW-DF2": -2.0, "RPBE-D3": -1.66, "HSE06-D3": -1.84, "ωB97M-V": -1.91}, {"member": "OH", "note": "0.9 per nm²; O bonded to the surface's Si at 1.67 Å, hydrogen-bonded, with 1 Si–Si bond of the slab opened; its class is unchecked against measurements", "r²SCAN+rVV10": -2.72, "rev-vdW-DF2": -2.8, "RPBE-D3": -2.46, "HSE06-D3": -2.58, "ωB97M-V": -2.64}, {"member": "F", "note": "0.9 per nm²; F bonded to the surface's Si at 1.62 Å, with 1 Si–Si bond of the slab opened; its class is unchecked against measurements", "r²SCAN+rVV10": -3.8, "rev-vdW-DF2": -3.9, "RPBE-D3": -3.52, "HSE06-D3": -3.53, "ωB97M-V": -3.6}], "agreement": {"margin": 0.05, "all methods": {"on_each_member's_sign": {"agree": 3, "disagree": 0}, "on_each_pair's_order": {"agree": 3, "disagree": 0}}, "rev-vdW-DF2 against r²SCAN+rVV10": {"on_each_member's_sign": {"agree": 3, "disagree": 0}, "on_each_pair's_order": {"agree": 3, "disagree": 0}, "mean_difference": -0.0933, "mean_absolute_difference_as_percent_of_the_mean_size": 3.3, "mean_absolute_difference_in_changes_between_members_as_percent_of_their_mean_size": 1.1}, "RPBE-D3 against r²SCAN+rVV10": {"on_each_member's_sign": {"agree": 3, "disagree": 0}, "on_each_pair's_order": {"agree": 3, "disagree": 0}, "mean_difference": 0.26, "mean_absolute_difference_as_percent_of_the_mean_size": 9.3, "mean_absolute_difference_in_changes_between_members_as_percent_of_their_mean_size": 2.1}, "HSE06-D3 against r²SCAN+rVV10": {"on_each_member's_sign": {"agree": 3, "disagree": 0}, "on_each_pair's_order": {"agree": 3, "disagree": 0}, "mean_difference": 0.157, "mean_absolute_difference_as_percent_of_the_mean_size": 5.6, "mean_absolute_difference_in_changes_between_members_as_percent_of_their_mean_size": 11.1}, "ωB97M-V against r²SCAN+rVV10": {"on_each_member's_sign": {"agree": 3, "disagree": 0}, "on_each_pair's_order": {"agree": 3, "disagree": 0}, "mean_difference": 0.09, "mean_absolute_difference_as_percent_of_the_mean_size": 3.4, "mean_absolute_difference_in_changes_between_members_as_percent_of_their_mean_size": 11.1}}}]}